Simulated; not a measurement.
{"material": "amorphous Si₄₉Ta₄₅Al₆ oxide", "family": "silicate, aluminate and oxynitride glasses", "design": {"Al": 6, "Mg": 0, "Sr": 0, "La": 0, "Y": 0, "Sc": 0, "Ta": 45, "Ti": 0, "nitrogen": 0}, "nominal_atomic_percent": {"Si": 15.34, "Ta": 14.09, "Al": 1.88, "O": 68.7}, "method": "One small cell of this glass, which a learned potential quenched from the melt. r²SCAN in the DFT code relaxed the atoms without spin, in a cell whose volume the potential had set, and HSE06 was run on the result. A gap lies between a cell's highest filled and lowest empty levels at Γ, so tail and defect states count. The formation energy is from the elements' crystals and O₂ and N₂ molecules, with no correction. The quench is many orders of magnitude faster than any real melt's, and the glass has no hydrogen or pores, so a deposited film may be denser or lighter. This composition may crystallise or unmix when it is really melted.", "check_against_measurements": "None of these values has been checked against measurements.", "atoms_in_the_cell": {"Al": 1, "O": 55, "Si": 13, "Ta": 11}, "shows_crystalline_order": false, "formation_energy_ev_per_atom": -2.939, "r2scan_gap_ev": 3.962, "hse06_gap_ev": 5.079, "relaxation": {"converged": true, "steps": 7, "energy_change_ev": -0.245, "largest_force_left_ev_per_angstrom": 0.044}, "structure_from_the_learned_potential": {"cubic_cell_side_angstrom": 10.81, "positions_angstrom": {"Al": [[7.721, 1.685, 9.481]], "O": [[10.335, 6.422, 0.191], [5.885, 4.28, 9.955], [6.087, 7.792, 2.746], [3.154, 10.8, 7.19], [10.418, 8.171, 7.6], [4.156, 1.859, 0.041], [0.699, 6.056, 6.556], [0.066, 8.204, 5.009], [8.865, 4.701, 6.782], [3.072, 1.351, 2.64], [7.32, 1.035, 5.014], [3.954, 10.743, 4.743], [7.131, 3.831, 4.715], [5.705, 4.372, 7.197], [6.887, 0.57, 10.59], [2.745, 9.617, 9.42], [10.541, 3.844, 1.45], [6.638, 6.514, 4.946], [8.101, 3.074, 10.511], [2.021, 3.394, 10.728], [5.064, 8.86, 7.334], [0.109, 3.066, 4.004], [10.403, 8.794, 2.236], [2.276, 6.028, 10.149], [7.132, 5.279, 1.137], [3.876, 3.282, 8.686], [1.586, 10.151, 3.234], [10.039, 9.323, 10.058], [0.059, 4.533, 9.132], [5.798, 7.581, 10.098], [1.956, 10.725, 0.736], [7.916, 7.927, 0.821], [0.432, 2.933, 6.545], [4.416, 6.273, 1.149], [6.195, 2.866, 1.554], [4.953, 2.371, 4.159], [4.5, 10.034, 0.675], [4.455, 8.039, 4.824], [2.159, 1.399, 9.156], [6.786, 9.174, 4.973], [9.035, 0.857, 8.724], [2.401, 2.103, 5.034], [0.287, 1.344, 2.108], [6.421, 2.204, 8.423], [7.824, 9.134, 8.618], [8.851, 10.101, 6.373], [0.649, 10.54, 7.934], [2.154, 8.334, 6.446], [1.815, 5.741, 1.697], [8.652, 2.412, 2.791], [0.171, 0.613, 5.019], [8.861, 10.169, 3.777], [2.671, 8.186, 0.858], [7.107, 6.574, 7.542], [6.188, 0.578, 2.648]], "Si": [[2.863, 6.574, 0.757], [0.78, 2.118, 5.152], [5.998, 7.899, 4.363], [3.64, 1.444, 4.198], [7.906, 10.34, 5.096], [2.143, 10.789, 8.436], [10.244, 2.697, 2.557], [0.637, 7.702, 6.477], [1.719, 0.568, 2.17], [3.044, 2.521, 9.867], [2.991, 9.608, 0.204], [5.485, 3.491, 8.565], [6.875, 3.835, 0.391]], "Ta": [[6.217, 6.926, 1.075], [3.712, 9.355, 6.052], [10.691, 9.738, 3.969], [6.41, 8.043, 8.388], [7.068, 5.096, 6.129], [9.64, 9.983, 8.162], [6.85, 2.227, 3.599], [10.655, 4.548, 7.32], [0.826, 4.874, 0.224], [5.505, 0.842, 0.924], [9.745, 8.13, 0.612]]}}, "structure_relaxed_by_dft": {"cubic_cell_side_angstrom": 10.81, "positions_angstrom": {"Al": [[7.693, 1.671, 9.522]], "O": [[10.388, 6.455, 0.234], [5.844, 4.265, 9.989], [6.142, 7.782, 2.74], [3.059, 10.79, 7.127], [10.426, 8.158, 7.58], [4.185, 1.886, 10.8], [0.7, 6.058, 6.476], [0.068, 8.255, 5.001], [8.867, 4.731, 6.784], [3.125, 1.329, 2.625], [7.309, 1.012, 4.997], [3.996, 10.753, 4.753], [7.118, 3.807, 4.737], [5.754, 4.365, 7.217], [6.843, 0.564, 10.644], [2.722, 9.626, 9.398], [10.585, 3.833, 1.484], [6.643, 6.478, 4.929], [8.084, 3.065, 10.532], [2.017, 3.401, 10.71], [5.044, 8.931, 7.345], [0.097, 3.083, 4.056], [10.419, 8.828, 2.227], [2.272, 6.011, 10.157], [7.098, 5.271, 1.155], [3.862, 3.301, 8.652], [1.63, 10.139, 3.231], [10.049, 9.296, 10.054], [0.087, 4.593, 9.055], [5.781, 7.537, 10.078], [1.933, 10.747, 0.717], [7.918, 7.906, 0.769], [0.476, 2.93, 6.576], [4.403, 6.342, 1.14], [6.197, 2.831, 1.568], [4.968, 2.378, 4.174], [4.464, 10.009, 0.647], [4.495, 8.049, 4.818], [2.153, 1.417, 9.133], [6.84, 9.129, 4.992], [8.991, 0.816, 8.774], [2.409, 2.092, 5.016], [0.324, 1.335, 2.199], [6.403, 2.191, 8.461], [7.807, 9.114, 8.644], [8.846, 10.135, 6.398], [0.599, 10.567, 7.966], [2.171, 8.307, 6.42], [1.822, 5.719, 1.697], [8.679, 2.395, 2.829], [0.205, 0.599, 5.043], [8.877, 10.19, 3.771], [2.574, 8.187, 0.834], [7.041, 6.621, 7.511], [6.194, 0.572, 2.658]], "Si": [[2.841, 6.587, 0.75], [0.795, 2.114, 5.17], [6.026, 7.878, 4.354], [3.66, 1.447, 4.199], [7.932, 10.326, 5.086], [2.116, 10.8, 8.427], [10.267, 2.697, 2.597], [0.638, 7.718, 6.456], [1.755, 0.556, 2.173], [3.052, 2.535, 9.839], [2.951, 9.605, 0.185], [5.473, 3.481, 8.588], [6.849, 3.817, 0.404]], "Ta": [[6.222, 6.922, 1.059], [3.712, 9.359, 6.039], [10.713, 9.772, 3.944], [6.376, 8.063, 8.382], [7.078, 5.074, 6.119], [9.618, 9.969, 8.192], [6.848, 2.194, 3.581], [10.676, 4.572, 7.262], [0.847, 4.885, 0.227], [5.45, 0.828, 0.947], [9.746, 8.137, 0.628]]}}, "run_times": ["a learned potential's quench at 7 K/ps in LAMMPS, 4 melts to a run, 4 runs (399 to 403 atoms): 3,568 to 4,491 s each on 4 vCPUs (AMD EPYC).", "a learned potential's quench of 6 small cells in LAMMPS (77 atoms): 197 s on 4 vCPUs (AMD EPYC).", "r²SCAN relaxation, 6 runs (77 to 83 atoms): 35 to 134 s each on 16 vCPUs (AMD EPYC, Intel Xeon).", "r²SCAN single point, 6 runs (77 to 83 atoms): 6 to 22 s each on 16 vCPUs (AMD EPYC, Intel Xeon).", "HSE06 single point, 6 runs (77 to 83 atoms): 12 to 58 s each on 16 vCPUs (AMD EPYC, Intel Xeon)."]}